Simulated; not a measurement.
{"formula": "PdV2S5", "space_group": "C2/m", "property": "altermagnetism and spin splitting", "method": {"name": "r²SCAN", "program": "dft", "known_error": "Its classing of a given order agreed with a second analysis for all 137 antiferromagnets in our tests, so it is as sure as the calculated order and structure."}, "notes": ["The remaining notes are on the crystal's structure and ground state.", "Without a U, r²SCAN can turn an insulating sulfide or selenide with moments into a metal, as r²SCAN did GaV₄S₈ in our tests, though most such metals had no gap in HSE06 either.", "r²SCAN can give a metal moments that are too large, or that the real one lacks, and can choose the wrong order."], "caution": "The crystal's structure or ground state is in some doubt; see the notes after the results.", "structure": {"cell": {"a": 12.271, "b": 3.138, "c": 15.633, "beta": 110.76}, "sites": [["Pd", "2a", 0, 0, 0], ["Pd", "2c", 0, 0, 0.5], ["V", "4i", 0.1418, 0, 0.3761], ["V", "4i", 0.4334, 0, 0.8166], ["S", "4i", 0.0802, 0, 0.8855], ["S", "4i", 0.1686, 0, 0.1292], ["S", "4i", 0.2636, 0, 0.6862], ["S", "4i", 0.3508, 0, 0.5001], ["S", "4i", 0.5064, 0, 0.6961]], "relaxed_in": "r²SCAN", "starting_structure": "a guess, made by putting other elements into another crystal's structure, and relaxing or resizing it with learned potentials"}, "values": {"is_altermagnet": false, "largest_spin_moment_within_a_sphere_μB": 0.51}, "ground_state": {"method": "r²SCAN", "program": "dft", "energy_above_hull_meV_per_atom": 74, "magnetic_order": "antiferromagnetic", "kind_of_order_is_decided_in_this_method": false}, "notes_on_the_results": {"notes": ["In the calculated order, spins are parallel out to 9.41 Å, and opposed in all of the V2–V2 pairs at 9.44 Å and in none at 9.67 Å. That leaves out the V atoms with smaller moments. An element's sites are numbered as they come in the structure. The real crystal's pattern can be another.", "It isn't an altermagnet, since a translation takes one spin's atoms to the other's, which makes the two spins' bands the same at every k-point. None of the orders that were searched is one.", "The remaining notes are on the crystal's structure and ground state.", "The magnetic order is undecided, since the lowest states are too close to rank with confidence."]}}